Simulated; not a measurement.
{"series": "Pairs of Sn on a site of Ga with a defect on a site of Ga in β-Ga2O3, at the charge +1", "what_changes": "the partner", "about": "These values are gathered from the members' own records, and the series may have further members that aren't given here. A pair of members is compared in the methods that have both. The methods disagree on it if two put it in opposite orders, each by more than any stated margin, and it's otherwise too close to tell if one is within that margin. Signs are counted likewise. A percentage is null where the mean size is within the margin. Agreement between methods doesn't show that they're right.", "quantities": [{"quantity": "the relaxation volume with the Fermi level tied to the conduction band's edge, in Å³", "methods_and_checks": ["Plane-wave PAW DFT, from supercells' stresses, with each method on its own lattice. Against measurements, and as a share of their mean size, HSE06 missed the volumes of 12 dopants in Si, Ge, GaAs and diamond by 20% on average, the pressure shifts of 16 levels in Si, Ge, GaAs and InP by 19%, and the traceless dipoles of 6 defects in Si and diamond by 26%, with every clear sign right. Most of those levels' shifts are largely the band's own. No other host was checked, and so no oxide or nitride."], "members": [{"member": "Be on a site of Ga", "HSE06": 7.1, "DD-r²SCAN": 7.2, "r²SCAN": 6.4}, {"member": "Ca on a site of Ga", "HSE06": 26.5, "DD-r²SCAN": 26.0, "HSEsol": 22.8}, {"member": "Fe on a site of Ga", "HSE06": 15.4, "DD-r²SCAN": 15.2, "r²SCAN": 15.3}, {"member": "Li on a site of Ga", "HSE06": 16.3, "DD-r²SCAN": 15.9, "r²SCAN": 15.3, "HSEsol": 15.8}, {"member": "Mg on a site of Ga", "HSE06": 17.4, "DD-r²SCAN": 17.1, "HSEsol": 16.8}, {"member": "Zn on a site of Ga", "HSE06": 17.2, "DD-r²SCAN": 16.9, "HSEsol": 16.3}], "agreement": {"margin": 0.7, "all methods": {"on_each_member's_sign": {"agree": 6, "disagree": 0}, "on_each_pair's_order": {"agree": 12, "disagree": 0, "too_close_to_tell": 3}}, "DD-r²SCAN against HSE06": {"on_each_member's_sign": {"agree": 6, "disagree": 0}, "on_each_pair's_order": {"agree": 13, "disagree": 0, "too_close_to_tell": 2}, "mean_difference": -0.267, "mean_absolute_difference_as_percent_of_the_mean_size": 1.8, "mean_absolute_difference_in_changes_between_members_as_percent_of_their_mean_size": 3.5}, "HSEsol against HSE06": {"on_each_member's_sign": {"agree": 4, "disagree": 0}, "on_each_pair's_order": {"agree": 4, "disagree": 0, "too_close_to_tell": 2}, "mean_difference": -1.42, "mean_absolute_difference_as_percent_of_the_mean_size": 7.4, "mean_absolute_difference_in_changes_between_members_as_percent_of_their_mean_size": 32.1}, "r²SCAN against HSE06": {"on_each_member's_sign": {"agree": 3, "disagree": 0}, "on_each_pair's_order": {"agree": 2, "disagree": 0, "too_close_to_tell": 1}, "mean_difference": -0.6, "mean_absolute_difference_as_percent_of_the_mean_size": 4.6, "mean_absolute_difference_in_changes_between_members_as_percent_of_their_mean_size": 9.8}}}]}